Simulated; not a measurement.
{"formula": "RbSrCoH6", "space_group": "F-43m", "property": "Bader charges", "method": {"name": "r²SCAN, with Bader's analysis of the density", "program": "our DFT code", "known_error": "In our tests on over 100 crystals, our DFT code's and VASP's mean charges of an element differed by 0.01 e in the median, and by about 0.3 e at most, in perchlorates, where our DFT code's match a calculation with all the electrons."}, "notes": ["A Bader charge is not an oxidation state: in a salt it's usually smaller, and in an alloy it also counts how the atoms share the space.", "Our own script averages the atoms' charges, and gives any maximum of the density on a bond between two like atoms of a non-metal or metalloid to those atoms.", "The remaining notes are on the crystal's structure and ground state.", "The gap in r²SCAN is typically 20 to 30% too narrow, by our tests."], "values": {"mean_charges_e": {"Rb": 0.76, "Sr": 1.59, "Co": 0.43, "H": -0.46}, "mean_basin_volumes_Å3": {"Rb": 23.3, "Sr": 20.4, "Co": 11.1, "H": 10.0}}, "structure": {"cell": {"a": 7.719}, "sites": [["Rb", "4a", 0, 0, 0], ["Sr", "4b", 0.5, 0.5, 0.5], ["Co", "4c", 0.25, 0.25, 0.25], ["H", "24g", 0.0492, 0.25, 0.25]], "relaxed_in": "r²SCAN", "starting_structure": "a guess, made by putting other elements into a structure that a learned potential had relaxed, and scaling its cell"}, "ground_state": {"method": "r²SCAN", "program": "our DFT code", "energy_above_hull_meV_per_atom": 1, "magnetic_order": "none"}, "run_times": {"this_property": ["Our DFT code, r²SCAN single point with Bader charges (9 atoms, 7×7×7 k-mesh): 8 s on 4 vCPUs (Intel Xeon)."]}}